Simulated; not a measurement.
{"step": "AlF2I* → AlFI* + F*", "face": "NiAl(100)", "method": "r²SCAN+rVV10 single points in two plane-wave PAW programs, our DFT code and VASP 6.6.1 (at 600 eV, mostly on its GW or hard potentials, with real-space projectors and from a rough start in RPBE), on a saddle and the minima on its two sides, as rev-vdW-DF2 made them from a learned potential's path. They share the slab of 84 atoms, the k-mesh and the smearing. Both values are without spin, so that they can be compared. rev-vdW-DF2 found no moment at the saddle, though r²SCAN may have a lower, magnetic state. The minima needn't be the lowest states of the reactants and products, and a star marks what is adsorbed. This tests the programs, and says nothing of the functional's own error.", "bonded": {"before": "Al to 2 Al; F to 1 Al; I to 1 Al", "top": "Al to 2 Al; F to 1 Al; I to 1 Al", "after": "Al to 2 Al; F to 1 Al; I to 1 Al"}, "top_above_the_minimum_before_it_eV": {"our DFT code": 0.623, "VASP": 0.609, "difference": "0.014 eV, 2.3% of their mean size"}, "top_above_the_minimum_after_it_eV": {"our DFT code": 0.022, "VASP": 0.022, "difference": "0.000 eV, of values near zero"}, "run_times": ["r²SCAN+rVV10 single point on a slab in our DFT code, with a search for lower electronic states, 3 runs (88 atoms): 136 to 192 s each on 16 vCPUs (AMD EPYC, Intel Xeon)."]}